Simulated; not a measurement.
{"material": "P-4m2 InGaAs₂(112) [zincblende (110)] on R-3m Sr₂NBr(10-14)", "family": "junctions of semiconductors and insulators", "design": {"substrate": "Sr2NBr", "film": "InGaAs2", "fit": 1}, "method": "One abrupt interface between two stoichiometric slabs in vacuum, at 0 K, with the film strained to the substrate. Indices are on the axes of each space group's standard setting. Each crystal was relaxed beforehand in r²SCAN+rVV10 in VASP. The learned potential PET-MAD ranked its faces and endings, and with D3 chose the arrangement, and but for magnetic metals and some other magnets set the film's thinning and inner displacements and each slab's far face, which DFT holds as they are. r²SCAN+rVV10 in our DFT code (PAW, 480 eV, dipole correction) relaxed up to 6 Å on each side of the interface, and the same atoms of each slab alone, for up to three pairs of endings. The values are those of the pair with the highest work of separation less the cost of its two cuts, which is the potential's less what the bare slabs gain in DFT. Band edges are those of the unstrained bulk crystals in HSE06, plus any spin–orbit shift from r²SCAN in VASP, lined up by the atoms' potentials in each slab's middle, and followed to the interface along any field there.", "check_against_measurements": {"summary": "The valence offsets were compared with published measurements on 103 pairs, whatever face was measured, and the conduction offsets on 40, many of them derived from measured gaps. They were 0.91 and 0.93 eV off (root mean square). Half of the valence offsets were within 0.38 eV, but 19 missed by over 1 eV, and the worst by 3.9 eV. Sorted afterwards, those with a face that is said to be made neutral by a partly filled plane, or with a warning of a field, did no better than predicting no change, and those with a gap of over 6 eV were about 1.2 eV off. The work and the dipole are unchecked. About a fifth of the library was added after this comparison: most of its magnets, ordered alloys and semimetals, every crystal of over 24 atoms, and those with Pr, Nd or a noble gas.", "properties": {"valence offset": {"bar": "missed, with a mean error in a change of 0.92 eV, against a bar of 0.35 and 1.76 for predicting no change", "least_change_taken_as_resolved": "0.95 eV"}, "conduction offset": {"bar": "missed, with a mean error in a change of 0.70 eV, against a bar of 0.35 and 1.42 for predicting no change", "least_change_taken_as_resolved": "0.95 eV"}}}, "known_limit": "Our DFT code often warns that a k-mesh, which is shifted off Γ, lacks the crystal's symmetry. For 107 bulk crystals with that warning, the HSE06 gaps were within 0.1 eV of VASP's. Its effect on the slabs is untested.", "warnings": ["InGaAs₂ is a small ordered cell, which stands for a crystal whose mixed atoms are usually disordered. Its gap and band edges may differ from a random one's by a few tenths of an eV.", "Nothing tests how far the two crystals would react in time, or whether this interface could be grown. Other faces, endings or oxygen contents can give very different values."], "substrate": {"formula": "Sr2NBr", "space_group": "R-3m", "lattice_lengths_A": [3.923, 3.923, 21.849], "face": "(10-14)", "cells_in_the_ending": 1, "outer_planes_before_relaxing": "SrNBr, Sr at 0.5 Å, SrNBr at 3.1 Å", "on_the_relaxed_bare_face": "each element's outermost atom lies at a depth of 0.0 Å for Br, 0.1 Å for Sr and 0.5 Å for N", "hse06_gap_eV": 2.88, "r2scan_rvv10_gap_without_spin_orbit_coupling_eV": 2.2, "spin_orbit_coupling_included": true, "bare_ionisation_energy_eV": 3.74, "bare_electron_affinity_eV": 0.86}, "film": {"formula": "InGaAs2", "space_group": "P-4m2", "lattice_lengths_A": [4.129, 4.129, 5.929], "face": "(112)", "cells_in_the_ending": 1, "outer_planes_before_relaxing": "InGaAs₂, InGaAs₂ at 2.2 Å", "on_the_relaxed_bare_face": "each element's outermost atom lies at a depth of 0.0 Å for As, 0.7 Å for In and 0.8 Å for Ga", "note": "The lattice lengths are the unstrained crystal's, and the bare levels the strained film's.", "hse06_gap_eV": 0.56, "r2scan_rvv10_gap_without_spin_orbit_coupling_eV": 0.33, "spin_orbit_coupling_included": true, "bare_ionisation_energy_eV": 5.09, "bare_electron_affinity_eV": 4.53}, "fit": "2 cells of InGaAs₂(112) on 3 of Sr₂NBr(10-14), with [11-1] along [20-2-1], in 100.9 Å² and 172 atoms; the film is strained by +3.1% and +0.8% in the plane and −0.9% along its normal", "values": {"valence_offset_eV": 0.71, "conduction_offset_eV": -1.61, "work_of_separation_J_per_m2": 0.73, "shortest_distance_across_A": 2.24, "interface_dipole_eV": 2.06, "alignment": "straddling (type I), with the lower conduction edge in InGaAs₂ and the higher valence edge in InGaAs₂"}, "standard_errors": {}, "definitions": {"valence_offset_eV": "The film's valence edge less the substrate's.", "conduction_offset_eV": "The film's conduction edge less the substrate's.", "work_of_separation_J_per_m2": "The energy to part the interface into two relaxed slabs, with the film still strained.", "shortest_distance_across_A": "The shortest distance between an atom of the substrate and one of the film.", "interface_dipole_eV": "How far joining raises the film's levels against the substrate's, from where a common vacuum level puts them."}, "search": ["the learned potential PET-MAD, with D3's dispersion, relaxed 32 placings, and has a work of separation of 0.74 J/m² for this one", "Sr₂NBr ends, before relaxing and in one cell of its face, in SrNBr, Sr at 0.5 Å, SrNBr at 3.1 Å", "InGaAs₂ ends, before relaxing and in one cell of its face, in InGaAs₂, InGaAs₂ at 2.2 Å", "InGaAs₂'s indices are on its ordered cell's axes, and its (112) is the (110) face of its parent zincblende"], "other_endings": [], "bonding": "shortest distance across 2.24 Å (In–N, the film's atom first); contacts within 1.17 times their covalent radii and 0.7 Å of both atoms' shortest: In–N 2.0 per nm² at 2.24–2.25 Å, As–Sr 4.0 per nm² at 2.91–3.10 Å", "structure": {"cell_A": [[0.0, 8.577, 0.0], [-11.769, 0.0, 0.0], [0.0, 0.0, 56.0]], "symbols": "Sr N Br Sr Sr N Br Sr Sr N Br Sr Sr N Br Sr Sr N Br Sr Sr N Br Sr Sr N Br Sr Sr N Br Sr Sr N Br Sr Sr N Br Sr Sr N Br Sr Sr N Br Sr Sr N Br Sr Sr N Br Sr Sr N Br Sr Sr N Br Sr Sr N Br Sr Sr N Br Sr Sr N Br Sr Sr N Br Sr Sr N Br Sr As In Ga As As In Ga As As In Ga As As In Ga As As In Ga As As In Ga As As In Ga As As In Ga As As In Ga As As In Ga As As In Ga As As In Ga As As In Ga As As In Ga As As In Ga As As In Ga As As In Ga As As In Ga As As In Ga As As In Ga As As In Ga As As In Ga As", "substrate_atoms": 84, "positions_from_the_learned_potential_A": [[-5.88, 4.69, 7.43], [-3.93, 6.23, 7.84], [-3.93, 2.0, 7.41], [-5.89, 8.01, 7.88], [-3.93, 6.43, 10.31], [-5.89, 8.18, 10.5], [-5.89, 3.85, 10.49], [-3.92, 1.31, 10.72], [-5.88, 8.25, 13.12], [-3.92, 1.4, 13.38], [-3.92, 5.69, 13.38], [-5.88, 3.13, 13.64], [-3.92, 1.46, 16.01], [-5.88, 3.19, 16.27], [-5.88, 7.48, 16.27], [-3.92, 4.92, 16.52], [-5.88, 3.26, 18.89], [-3.92, 4.99, 19.15], [-3.92, 0.7, 19.15], [-5.88, 6.72, 19.41], [-3.9, 5.06, 21.75], [-5.95, 6.79, 22.01], [-5.93, 2.48, 21.91], [-3.87, 8.52, 22.17], [-5.74, 6.87, 24.69], [-7.73, 0.04, 25.25], [-3.89, 4.3, 24.71], [-5.75, 1.78, 24.88], [-1.96, 4.69, 7.43], [-0.0, 6.23, 7.84], [-0.0, 2.0, 7.41], [-1.96, 8.01, 7.88], [-0.0, 6.43, 10.31], [-1.96, 8.18, 10.5], [-1.96, 3.85, 10.49], [-11.77, 1.31, 10.72], [-1.96, 8.25, 13.12], [-0.0, 1.4, 13.38], [-0.0, 5.69, 13.38], [-1.96, 3.13, 13.64], [-0.0, 1.46, 16.01], [-1.96, 3.19, 16.27], [-1.96, 7.48, 16.27], [-0.0, 4.92, 16.52], [-1.96, 3.26, 18.89], [-0.0, 4.99, 19.15], [-0.0, 0.7, 19.15], [-1.96, 6.72, 19.41], [-0.01, 5.08, 21.81], [-1.93, 6.79, 22.01], [-1.93, 2.48, 22.0], [-0.06, 8.48, 22.45], [-2.12, 6.87, 24.79], [-3.88, 0.14, 24.57], [-0.11, 4.3, 24.75], [-2.2, 1.74, 25.42], [-9.81, 4.69, 7.43], [-7.85, 6.23, 7.84], [-7.85, 2.0, 7.41], [-9.81, 8.01, 7.88], [-7.85, 6.43, 10.31], [-9.81, 8.18, 10.5], [-9.81, 3.85, 10.49], [-7.84, 1.31, 10.72], [-9.81, 8.25, 13.12], [-7.85, 1.4, 13.38], [-7.85, 5.69, 13.38], [-9.81, 3.13, 13.64], [-7.85, 1.46, 16.01], [-9.81, 3.19, 16.27], [-9.81, 7.48, 16.27], [-7.85, 4.92, 16.52], [-9.81, 3.26, 18.89], [-7.85, 4.99, 19.15], [-7.85, 0.7, 19.15], [-9.81, 6.72, 19.41], [-7.85, 5.06, 21.83], [-9.8, 6.85, 22.16], [-9.8, 2.43, 22.11], [-7.85, 8.45, 22.34], [-9.8, 6.77, 24.91], [-0.14, 8.57, 25.15], [-7.82, 4.32, 24.95], [-9.75, 1.78, 25.26], [-10.99, 1.77, 48.59], [-6.19, 4.08, 47.89], [-0.33, 8.31, 47.81], [-10.78, 6.33, 48.45], [-8.13, 8.26, 46.3], [-9.57, 1.91, 46.36], [-9.58, 6.21, 46.29], [-8.13, 4.15, 46.16], [-11.05, 6.14, 44.27], [-6.59, 8.39, 44.16], [-6.62, 4.07, 44.17], [-11.02, 2.03, 44.13], [-8.12, 4.01, 42.2], [-9.55, 6.25, 42.12], [-9.57, 1.96, 42.12], [-8.12, 8.48, 42.04], [-11.06, 1.9, 40.14], [-0.72, 4.13, 40.06], [-6.63, 8.42, 40.06], [-11.06, 6.37, 39.98], [-8.12, 8.36, 38.08], [-9.55, 2.02, 38.0], [-9.57, 6.31, 38.0], [-8.12, 4.26, 37.92], [-11.06, 6.25, 36.02], [-6.61, 8.49, 35.94], [-0.75, 4.2, 35.94], [-11.06, 2.15, 35.86], [-8.12, 4.14, 33.96], [-9.55, 6.38, 33.88], [-9.57, 2.09, 33.88], [-8.12, 0.03, 33.8], [-11.1, 2.03, 31.94], [-6.55, 4.25, 31.87], [-6.62, 8.56, 31.8], [-11.11, 6.49, 31.79], [-8.12, 8.48, 29.78], [-9.54, 2.11, 29.87], [-9.53, 6.46, 29.91], [-8.14, 4.38, 29.79], [-10.7, 6.16, 27.8], [-6.95, 8.52, 27.39], [-6.28, 4.37, 28.24], [-11.12, 2.34, 27.81], [-5.11, 1.77, 48.59], [-0.31, 4.08, 47.89], [-6.22, 8.31, 47.81], [-4.9, 6.33, 48.45], [-2.25, 8.26, 46.3], [-3.68, 1.91, 46.36], [-3.69, 6.21, 46.29], [-2.25, 4.15, 46.16], [-5.17, 6.14, 44.27], [-0.7, 8.39, 44.16], [-0.74, 4.07, 44.17], [-5.14, 2.03, 44.13], [-2.24, 4.01, 42.2], [-3.66, 6.25, 42.12], [-3.69, 1.96, 42.12], [-2.24, 8.48, 42.04], [-5.18, 1.9, 40.14], [-6.61, 4.13, 40.06], [-0.75, 8.42, 40.06], [-5.18, 6.37, 39.98], [-2.24, 8.36, 38.08], [-3.66, 2.02, 38.0], [-3.69, 6.31, 38.0], [-2.24, 4.26, 37.92], [-5.18, 6.25, 36.02], [-0.72, 8.49, 35.94], [-6.63, 4.2, 35.94], [-5.18, 2.15, 35.86], [-2.24, 4.14, 33.96], [-3.66, 6.38, 33.88], [-3.69, 2.09, 33.88], [-2.24, 0.03, 33.8], [-5.13, 2.01, 31.89], [-0.76, 4.26, 31.83], [-0.79, 8.55, 31.74], [-5.16, 6.52, 31.73], [-2.1, 8.45, 29.54], [-3.65, 2.0, 29.72], [-3.75, 6.58, 29.69], [-2.42, 4.4, 29.72], [-5.11, 6.43, 27.64], [-0.22, 8.43, 27.39], [-0.43, 4.39, 28.41], [-5.3, 2.21, 27.71]], "relaxed_positions_A": [[-5.88, 4.69, 7.43], [-3.93, 6.23, 7.84], [-3.93, 2.0, 7.41], [-5.89, 8.01, 7.88], [-3.93, 6.43, 10.31], [-5.89, 8.18, 10.5], [-5.89, 3.85, 10.49], [-3.92, 1.31, 10.72], [-5.88, 8.25, 13.12], [-3.92, 1.4, 13.38], [-3.92, 5.69, 13.38], [-5.88, 3.13, 13.64], [-3.92, 1.46, 16.01], [-5.88, 3.19, 16.27], [-5.88, 7.48, 16.27], [-3.92, 4.92, 16.52], [-5.88, 3.26, 18.89], [-3.92, 4.99, 19.15], [-3.92, 0.7, 19.15], [-5.88, 6.72, 19.41], [-3.91, 5.05, 21.75], [-5.94, 6.78, 22.0], [-5.93, 2.49, 21.91], [-3.87, 8.52, 22.15], [-5.74, 6.86, 24.66], [-7.75, 0.03, 25.25], [-3.89, 4.29, 24.71], [-5.75, 1.77, 24.87], [-1.96, 4.69, 7.43], [-0.0, 6.23, 7.84], [-0.0, 2.0, 7.41], [-1.96, 8.01, 7.88], [-0.0, 6.43, 10.31], [-1.96, 8.18, 10.5], [-1.96, 3.85, 10.49], [-11.77, 1.31, 10.72], [-1.96, 8.25, 13.12], [0.0, 1.4, 13.38], [0.0, 5.69, 13.38], [-1.96, 3.13, 13.64], [0.0, 1.46, 16.01], [-1.96, 3.19, 16.27], [-1.96, 7.48, 16.27], [0.0, 4.92, 16.52], [-1.96, 3.26, 18.89], [0.0, 4.99, 19.15], [0.0, 0.7, 19.15], [-1.96, 6.72, 19.41], [-0.01, 5.06, 21.81], [-1.93, 6.78, 22.02], [-1.93, 2.47, 22.02], [-0.05, 8.48, 22.43], [-2.12, 6.86, 24.76], [-3.9, 0.12, 24.54], [-0.1, 4.3, 24.78], [-2.2, 1.73, 25.37], [-9.81, 4.69, 7.43], [-7.85, 6.23, 7.84], [-7.85, 2.0, 7.41], [-9.81, 8.01, 7.88], [-7.85, 6.43, 10.31], [-9.81, 8.18, 10.5], [-9.81, 3.85, 10.49], [-7.84, 1.31, 10.72], [-9.81, 8.25, 13.12], [-7.85, 1.4, 13.38], [-7.85, 5.69, 13.38], [-9.81, 3.13, 13.64], [-7.85, 1.46, 16.01], [-9.81, 3.19, 16.27], [-9.81, 7.48, 16.27], [-7.85, 4.92, 16.52], [-9.81, 3.26, 18.89], [-7.85, 4.99, 19.15], [-7.85, 0.7, 19.15], [-9.81, 6.72, 19.41], [-7.85, 5.05, 21.82], [-9.79, 6.84, 22.16], [-9.79, 2.43, 22.12], [-7.84, 8.45, 22.31], [-9.79, 6.77, 24.88], [-0.15, 8.57, 25.13], [-7.8, 4.31, 24.99], [-9.75, 1.78, 25.25], [-10.99, 1.79, 48.58], [-6.19, 4.1, 47.87], [-0.34, 8.32, 47.79], [-10.79, 6.34, 48.43], [-8.14, 8.27, 46.29], [-9.57, 1.93, 46.34], [-9.58, 6.22, 46.28], [-8.14, 4.16, 46.15], [-11.05, 6.15, 44.25], [-6.59, 8.4, 44.14], [-6.62, 4.09, 44.15], [-11.02, 2.05, 44.12], [-8.12, 4.03, 42.19], [-9.55, 6.26, 42.11], [-9.57, 1.97, 42.11], [-8.12, 8.49, 42.03], [-11.07, 1.91, 40.12], [-0.72, 4.15, 40.05], [-6.63, 8.44, 40.05], [-11.06, 6.38, 39.97], [-8.12, 8.38, 38.06], [-9.55, 2.04, 37.99], [-9.57, 6.33, 37.99], [-8.12, 4.27, 37.91], [-11.07, 6.27, 36.0], [-6.61, 8.5, 35.92], [-0.75, 4.21, 35.92], [-11.06, 2.16, 35.85], [-8.12, 4.16, 33.94], [-9.55, 6.39, 33.86], [-9.57, 2.1, 33.86], [-8.12, 0.05, 33.79], [-11.1, 2.02, 31.92], [-6.55, 4.25, 31.84], [-6.62, 8.57, 31.79], [-11.13, 6.5, 31.78], [-8.11, 8.47, 29.77], [-9.52, 2.11, 29.86], [-9.55, 6.47, 29.91], [-8.15, 4.39, 29.77], [-10.68, 6.16, 27.78], [-6.96, 8.5, 27.36], [-6.27, 4.38, 28.23], [-11.12, 2.33, 27.82], [-5.11, 1.79, 48.58], [-0.31, 4.1, 47.87], [-6.22, 8.32, 47.79], [-4.9, 6.34, 48.43], [-2.25, 8.27, 46.29], [-3.69, 1.93, 46.34], [-3.69, 6.22, 46.28], [-2.25, 4.16, 46.15], [-5.17, 6.15, 44.25], [-0.7, 8.4, 44.14], [-0.74, 4.09, 44.15], [-5.14, 2.05, 44.12], [-2.24, 4.03, 42.19], [-3.67, 6.26, 42.11], [-3.69, 1.97, 42.11], [-2.24, 8.49, 42.03], [-5.18, 1.91, 40.12], [-6.61, 4.15, 40.05], [-0.75, 8.44, 40.05], [-5.18, 6.38, 39.97], [-2.24, 8.38, 38.06], [-3.67, 2.04, 37.99], [-3.69, 6.33, 37.99], [-2.24, 4.27, 37.91], [-5.18, 6.27, 36.0], [-0.72, 8.5, 35.92], [-6.63, 4.21, 35.92], [-5.18, 2.16, 35.85], [-2.24, 4.16, 33.94], [-3.67, 6.39, 33.86], [-3.69, 2.1, 33.86], [-2.24, 0.05, 33.79], [-5.13, 2.01, 31.87], [-0.77, 4.25, 31.79], [-0.8, 8.56, 31.72], [-5.18, 6.53, 31.73], [-2.09, 8.44, 29.53], [-3.64, 2.0, 29.7], [-3.76, 6.6, 29.69], [-2.43, 4.41, 29.69], [-5.1, 6.43, 27.63], [-0.2, 8.41, 27.36], [-0.43, 4.39, 28.37], [-5.32, 2.2, 27.72]], "largest_force_eV_per_A": 0.041}, "run_times": ["structure search with the learned potential PET-MAD and D3 (172 atoms): 358 s on 16 vCPUs (AMD EPYC).", "r²SCAN+rVV10 potentials and edges of a bulk crystal in our DFT code, 2 runs (4 atoms): 6 s each on 16 vCPUs (AMD EPYC, Intel Xeon).", "HSE06 band edges of a bulk crystal in our DFT code, 2 runs (4 atoms): 7 s each on 16 vCPUs (AMD EPYC).", "r²SCAN+rVV10 relaxation of a slab in our DFT code, 3 runs (84 to 172 atoms): 64 to 511 s each on 16 vCPUs (AMD EPYC, Intel Xeon).", "r²SCAN+rVV10 single point of a slab in our DFT code, 3 runs (84 to 172 atoms): 56 to 594 s each on 16 vCPUs (AMD EPYC, Intel Xeon)."]}